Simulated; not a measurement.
{"film": "amorphous In₂O₃", "defect": "one H in an oxygen vacancy", "series": "Single H atoms in oxygen vacancies in amorphous In₂O₃, from site to site", "method": "Plane-wave PAW DFT in our DFT code, at the one k-point (¼, ¼, ¼) and at the film's own fixed lattice. r²SCAN found the structures, with the middle of a smooth cutoff at 330 eV in the searches and then at 540 eV. HSE06, DD-PBE0 and HISS are single points at those structures, at 510 eV. DD-PBE0 has 1/ε∞ = 0.243 of exact exchange, by the film's calculated ε∞, and HISS is a double range-separated hybrid. An even number of electrons was relaxed without spin, and then tested for a lower magnetic state in r²SCAN, but in the hybrids only at saddles with a narrow gap. \"HSE06, relaxed\" is no single point, but has each structure converged again in HSE06. At each charge DFT relaxed starting structures about the site, and for a full shell that stayed there a learned potential proposed more. The lowest form at the site was taken, which needn't be the lowest in the cell. Where hops were searched, it then settled, step by step, into any lower minimum that it reaches with its electrons kept, either over less than 0.2 eV or, if that minimum is no hop away, by a way no higher than its lowest hop. Values are for the settled form unless they say otherwise. Only forms with the H on metal were searched, and a hydroxyl beside trapped electrons may lie lower. Further electrons count as the defect's if a metal within 4.2 Å of the H has a good share of them, so their trap may be a new bond beside it. Some starts at −1 moved metals or an O by 1 to 3 Å to make room for one, and how fast such a form arises is unknown. The learned potential followed up only the first round of those starts, and only where that gave a new or lower form. A hop moves an O or H by over 1.5 Å to another site, or changes what an H is bonded to. It keeps any trapped electrons at every minimum and saddle on its way, and in r²SCAN has a barrier back of at least 0.15 eV. Its barrier is r²SCAN's highest saddle over the start, with no zero-point energy or correction for images. Where it has several, those within 0.1 eV of that one were tested too, and some lower ones, as where its prefactor is large. Its rate adds the waiting time over any of them that lengthens the wait by a quarter or more in some method. An untested one may still be the slowest. A rate is along that one way, and counts no time in any minimum but the start. A hop's end may fall further. A single hop may be undone, so these aren't the activation energies of diffusion. Climbing-image nudged elastic bands (NEBs) ran towards the likeliest neighbouring minima. A saddle was sought at each hump, and any that converged was relaxed down both sides, until saddles, or NEBs with no hump, joined the two ends, or a few rounds had run. The lowest hops found are given, with each sort of end in turn. Rates are from harmonic transition-state theory with quantum modes and no thermal expansion, times Skodje and Truhlar's tunnelling factor for a parabolic barrier. A prefactor is one saddle's rate divided by exp(−barrier/kT), so it includes the zero-point energy, which the barrier leaves out. Every method's rate has r²SCAN's prefactor, in which any other mode within 15 cm⁻¹ of zero counts as 15. The modes are the whole cell's, at the lower cutoff. Structures and charges are r²SCAN's. In, Ga and Zn count as bonded to O within 2.65, 2.35 and 2.5 Å, and to H within 2.45, 2.2 and 2.25. A bond to O is broken or made if it passes that by 0.15 Å on both sides. Coordinates are in Å from the O, the vacant site, the H or the middle of two H.", "film's_making": "The film is modelled by 7 cubic, periodic and stoichiometric cells of 180 atoms, with no surface and no hydrogen of their own. A learned potential cooled each from a melt, at 30 K/ps from 1,900 to 700 K, at no pressure. Most compositions were cooled more slowly, but those like this one then tend to crystallise. 5 more of this film's cells were dropped for beginning to crystallise. r²SCAN relaxed the cells to zero pressure, though a cube keeps a shear stress of about 1 GPa, and aged them: it put a vacancy (neutral, and +2) or a proton at each O, or a hydride beside each metal atom, relaxed, undid that and relaxed again, and kept any form that was over 0.04 eV lower with no O–O or metal–metal bond. A wider search can still find lower ones. A sputtered or ALD film isn't made so, and its structure may differ.", "known_errors": "At 34 sites r²SCAN's search was repeated with twice the effort and another seed. Of their 50 lowest barriers, 37 stayed within 0.05 eV. The rest moved by a median of 24%, and three several-fold, mostly as the defect began in another form. At the full cutoff and with opposite finite differences, 12 hops' r²SCAN prefactors moved by 0.08 of a decade (root mean square; 20%), but the harmonic approximation itself wasn't tested. Converged again in cells eight times as large, in r²SCAN at the lower cutoff, 61 barriers moved by 0.10 eV (root mean square; 12% of their mean), and most where the defect rearranges the film widely. Nine more had saddles whose filled level lay over r²SCAN's conduction edge or within 0.3 eV of it, and at least four of those ionised. Even with their electrons kept at the defect, the nine fell by 25% on average (17% in HSE06 at those structures), and two by over 75%. At the same structures, 31 r²SCAN barriers differed in VASP by 0.05 eV (root mean square; 6%). Against the RPA at the same structures, 36 barriers of defects with H were on average 12% lower in r²SCAN, and 7 to 8% in HSE06 and DD-PBE0, while HISS's scattered by 12%. For 24 of bare vacancies, the root mean square difference was 5% in HSE06 and DD-PBE0, 10% in r²SCAN and 14% in HISS.", "lab_check": "We found no measured barrier or rate that is known to be this defect's, so these values are unchecked. Models of films' anneals and transistors' drift that were built on like calculations have missed their tests against measurements.", "cell": {"atoms": "In72 O108", "side_Å": 13.45, "film's_density_g/cm³": 6.77}, "site": "cell 6, site 176 (In4), an O that was chosen at random, apart from its cell's others", "charges": [{"charge": "+1", "start": {"vacant_O_site_in_the_perfect_film": {"its_metals_(and_how_many_O_each_has)": "In at 2.05 Å (6 O), In at 2.14 Å (6 O), In at 2.24 Å (7 O), In at 2.57 Å (6 O)", "Bader_charge_e": -1.29, "electron's_potential_energy_over_the_mean_at_O_eV": 0.41}, "hydrogen_is": "H on metal", "hydrogen": [{"nearest_O_Å": 2.621, "its_metals": "In at 1.80 Å (5 O)", "Bader_charge_e": -0.45}]}, "search": "36 relaxations at neighbouring places, 13 NEBs and 19 saddles", "ionising": "It can give electrons to the conduction band, as it becomes a hydroxyl. In r²SCAN the lowest such way found has its top 1.24 eV over the start. That is only an upper bound, and has no rate, since the band lies well over its true edge at this k-point.", "hops": [{"hop": "from H on metal to a hydroxyl", "saddles_on_the_way": 2, "H_moves_Å": [2.45], "film's_change": {"furthest_move": "O by 0.69 Å", "move_over_0.5_Å": "3 O and 1 In", "bonds_broken": "4 In–O", "bonds_made": "2 In–O"}, "saddle": {"its_unstable_mode_moves_most": "H", "hydrogen": [{"nearest_O_Å": 1.496, "its_metals": "In at 1.86 Å (4 O), In at 2.42 Å (5 O)", "Bader_charge_e": -0.1}], "atoms_within_3.5_Å_of_the_moving_H_xyz": "H 0.00 0.00 0.00; O 0.96 0.36 1.09; In -1.70 -0.67 0.34; In 0.76 -0.64 -2.21; In 1.80 1.98 -0.08; O -1.75 1.04 1.85; In 2.29 -1.21 1.05; O 1.63 -2.15 -0.80; O 2.32 0.60 -1.63; O 0.15 2.93 -1.18; O -1.48 -2.84 -0.13; In 0.11 1.54 2.84; O -1.89 -1.66 2.26; O 1.02 -2.78 1.81", "imaginary_wavenumber_cm⁻¹": 1178}, "end": {"hydrogen_is": "a hydroxyl", "hydrogen": [{"nearest_O_Å": 0.975, "next_O_Å": 2.47, "between_those_O_Å": 2.97, "nearest_O's_metals": "In at 2.14 Å (6 O), In at 2.26 Å (6 O), In at 2.41 Å (6 O)", "Bader_charge_e": 0.5}], "trapped_electrons": {"of_the_highest_filled_level": "In with 4 O has 22% (and gains 0.82 e), In with 5 O has 10% (and gains 0.28 e)", "closest_of_those_metals": "In–In at 3.20 Å, against 3.56 in the perfect film"}}, "end_over_the_start_eV": {"r²SCAN": 0.2, "HSE06": 0.09, "DD-PBE0": 0.1, "HISS": 0.23, "HSE06, relaxed": 0.07}, "barrier_eV": {"r²SCAN": 1.1, "HSE06": 1.1, "DD-PBE0": 1.1, "HISS": 1.24, "HSE06, relaxed": 1.08}, "barrier's_range_across_methods": {"eV": 0.16, "percent_of_their_mean": 14}, "zero-point_change_eV": -0.04, "rates": {"100 °C": {"prefactor_THz": 100.0, "log10_of_the_rate_per_second": {"r²SCAN": -0.9, "HSE06": -0.8, "DD-PBE0": -0.9, "HISS": -2.8, "HSE06, relaxed": -0.6}, "range_in_decades": 2.2, "H's_rate_over_D's": 2.8}, "250 °C": {"prefactor_THz": 51.0, "log10_of_the_rate_per_second": {"r²SCAN": 3.1, "HSE06": 3.1, "DD-PBE0": 3.1, "HISS": 1.7, "HSE06, relaxed": 3.3}, "range_in_decades": 1.6, "H's_rate_over_D's": 1.9}, "400 °C": {"prefactor_THz": 39.0, "log10_of_the_rate_per_second": {"r²SCAN": 5.3, "HSE06": 5.4, "DD-PBE0": 5.3, "HISS": 4.3, "HSE06, relaxed": 5.5}, "range_in_decades": 1.2, "H's_rate_over_D's": 1.7}}}, {"hop": "from H on metal to a hydroxyl", "saddles_on_the_way": 1, "H_moves_Å": [2.37], "film's_change": {"furthest_move": "In by 0.55 Å", "move_over_0.5_Å": "2 In", "bonds_broken": "1 In–O"}, "saddle": {"its_unstable_mode_moves_most": "H", "hydrogen": [{"nearest_O_Å": 1.555, "its_metals": "In at 1.76 Å (4 O)", "Bader_charge_e": -0.02}], "atoms_within_3.5_Å_of_the_moving_H_xyz": "H 0.00 0.00 0.00; O -0.23 -1.46 0.48; In -0.32 1.27 1.18; O 0.57 -0.57 -2.34; In -0.81 -2.08 -1.45; O 2.78 -0.59 -0.17; In 1.73 -2.31 0.64; In 2.10 0.84 -1.90; O -2.27 -0.56 -1.83; O -0.68 -0.02 2.90; O -2.68 1.18 0.75; O 1.85 1.84 1.82; In -0.95 0.76 -2.98; In -1.50 -1.84 2.22", "imaginary_wavenumber_cm⁻¹": 1130}, "end": {"hydrogen_is": "a hydroxyl", "hydrogen": [{"nearest_O_Å": 0.978, "next_O_Å": 2.6, "between_those_O_Å": 2.79, "nearest_O's_metals": "In at 2.17 Å (6 O), In at 2.22 Å (6 O), In at 2.38 Å (6 O)", "Bader_charge_e": 0.49}], "trapped_electrons": {"of_the_highest_filled_level": "In with 4 O has 27% (and gains 0.89 e)"}}, "end_over_the_start_eV": {"r²SCAN": 0.32, "HSE06": 0.27, "DD-PBE0": 0.29, "HISS": 0.5, "HSE06, relaxed": 0.21}, "barrier_eV": {"r²SCAN": 1.38, "HSE06": 1.39, "DD-PBE0": 1.4, "HISS": 1.54, "HSE06, relaxed": 1.38}, "barrier's_range_across_methods": {"eV": 0.16, "percent_of_their_mean": 11}, "zero-point_change_eV": -0.01, "rates": {"100 °C": {"prefactor_THz": 16.0, "log10_of_the_rate_per_second": {"r²SCAN": -5.5, "HSE06": -5.5, "DD-PBE0": -5.7, "HISS": -7.6, "HSE06, relaxed": -5.4}, "range_in_decades": 2.2, "H's_rate_over_D's": 2.4}, "250 °C": {"prefactor_THz": 9.4, "log10_of_the_rate_per_second": {"r²SCAN": -0.3, "HSE06": -0.4, "DD-PBE0": -0.5, "HISS": -1.9, "HSE06, relaxed": -0.3}, "range_in_decades": 1.6, "H's_rate_over_D's": 1.8}, "400 °C": {"prefactor_THz": 7.8, "log10_of_the_rate_per_second": {"r²SCAN": 2.5, "HSE06": 2.5, "DD-PBE0": 2.4, "HISS": 1.4, "HSE06, relaxed": 2.6}, "range_in_decades": 1.2, "H's_rate_over_D's": 1.6}}, "notes": ["At the end, in r²SCAN, the highest filled level lies over the conduction edge or within 0.3 eV of it, so in a larger cell the band may take its electrons."]}]}], "note_on_the_runs": "A run of rough relaxations has up to four, with the time of all and the steps of the longest.", "run_times": ["rough r²SCAN relaxations of a search, in our DFT code, 9 runs (180 atoms): 449 to 826 s each on 8 vCPUs (AMD EPYC).", "rough r²SCAN bands, with their saddles and descents, in our DFT code, 13 runs (180 atoms): 153 to 3,290 s each on 8 vCPUs (AMD EPYC).", "r²SCAN saddle search and single point, in our DFT code, 3 runs (180 atoms): 365 to 426 s each on 8 vCPUs (AMD EPYC).", "single points in HSE06, DD-PBE0, HISS, with the search for lower states, in our DFT code, 4 runs (180 atoms): 43 to 124 s each on one H200.", "HSE06 saddle search and single point, in our DFT code, 2 runs (180 atoms): 32 to 37 s each on one H200.", "r²SCAN relaxation and single point, in our DFT code, 2 runs (180 atoms): 306 to 327 s each on 8 vCPUs (AMD EPYC).", "HSE06 relaxation and single point, in our DFT code, 2 runs (180 atoms): 27 to 31 s each on one H200.", "the whole cell's rough r²SCAN force constants, by finite differences, in our DFT code, 3 runs (180 atoms): 213 to 230 s each on one H200."]}